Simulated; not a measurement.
{"material": "Pm-3m ScPt(110) on P-4m2 InGaSb₂(100) [zincblende (110)]", "family": "metals on semiconductors and insulators", "design": {"substrate": "InGaSb2", "film": "ScPt", "fit": 1}, "method": "One abrupt interface between two stoichiometric slabs in vacuum, at 0 K, with the film strained to the substrate. Indices are on the axes of each space group's standard setting. Each crystal was relaxed beforehand in r²SCAN+rVV10 in VASP. The learned potential PET-MAD ranked its faces and endings, and with D3 chose the arrangement, and but for magnetic metals and some other magnets set the film's thinning and inner displacements and each slab's far face, which DFT holds as they are. r²SCAN+rVV10 in our DFT code (PAW, 480 eV, dipole correction) relaxed up to 6 Å on each side of the interface, and the same atoms of each slab alone, for up to three pairs of endings. The values are those of the pair with the highest work of separation less the cost of its two cuts, which is the potential's less what the bare slabs gain in DFT. Band edges are those of the unstrained bulk crystals in HSE06, plus any spin–orbit shift from r²SCAN in VASP, lined up by the atoms' potentials in each slab's middle, and followed to the interface along any field there.", "check_against_measurements": {"summary": "The barriers were compared with published measurements on 249 pairs, whatever face was measured and with a pair's two barriers related by its measured gap, and were 0.45 eV off for electrons and 0.53 for holes (root mean square), with the largest misses on wide gaps. Their differences between two substrates under one metal beat predicting none, though for electrons only narrowly without the gaps of over 5 eV, but those between two metals on one substrate didn't: they were 0.44 eV off against 0.38, though 70% of those measured at 0.2 eV or more had the right sign. The works were compared with those of 62 pairs, mostly from liquid drops on ceramics or glass and then raised by 28% (the median by which the solid metals' calculated surface energies exceed their liquids' measured surface tensions), and were 0.76 J/m² too high on average, most of all on nitrides, SiC and diamond, and their differences were worse than predicting none (1.04 against 0.54 J/m²). The dipole is unchecked. Where two metals' barriers were calculated to differ by 0.65 eV or more, the measured difference was typically a third of that, so a ranking of metals is the calculation's, and may not hold in real contacts. The 25 electron barriers that were calculated at 0.6 eV or less, with 1.5 eV or more for holes, were 0.5 eV too low on average. About a fifth of the library was added after this comparison: most of its magnets, ordered alloys and semimetals, every crystal of over 24 atoms, and those with Pr, Nd or a noble gas. Eleven electron barriers with those metals, seven of them Cr's, were then 0.77 eV off, or 0.43 without Cr on BN, which was 2.2 eV too low. Three more were stopped unfinished.", "properties": {"electron barrier": {"bar": "missed, with an error in a change of substrate of 0.63 eV, against a bar of 0.40 and 1.31 for predicting no change", "least_change_taken_as_resolved": "0.65 eV"}, "hole barrier": {"bar": "missed, with an error in a change of substrate of 0.80 eV, against a bar of 0.40 and 1.71 for predicting no change", "least_change_taken_as_resolved": "0.8 eV"}}, "failed": {"a barrier's change between two metals on one substrate": "an error of 0.44 eV, against a bar of 0.40 and 0.38 for predicting no change", "work of separation": "an error in a change of 1.04 J/m², against a bar of 0.45 and 0.54 for predicting no change"}}, "known_limit": "Against measurements of liquid metals on crystals with a gap, this method's works of separation did worse than predicting no change. They are those of ideal, clean faces, and can be many times the measured ones, above all on diamond, SiC and nitrides.", "warnings": ["Under this face, InGaSb₂'s ordered cell has planes with unlike shares of In and Ga, where a random alloy's are alike. So its bare levels and the values belong to this ordering and ending, and needn't be the alloy's.", "InGaSb₂ is a small ordered cell, which stands for a crystal whose mixed atoms are usually disordered. Its gap and band edges may differ from a random one's by a few tenths of an eV.", "Nothing tests how far the two crystals would react in time, or whether this interface could be grown. Other faces, endings or oxygen contents can give very different values."], "caution": "Some of these results are doubtful; see the notes after them.", "substrate": {"formula": "InGaSb2", "space_group": "P-4m2", "lattice_lengths_A": [4.445, 4.445, 6.388], "face": "(100)", "cells_in_the_ending": 1, "outer_planes_before_relaxing": "InSb, GaSb at 2.2 Å", "on_the_relaxed_bare_face": "each element's outermost atom lies at a depth of 0.0 Å for Sb, 0.7 Å for In and 2.4 Å for Ga", "hse06_gap_eV": 0.11, "r2scan_rvv10_gap_without_spin_orbit_coupling_eV": 0.06, "spin_orbit_coupling_included": true, "bare_ionisation_energy_eV": 4.44, "bare_electron_affinity_eV": 4.32}, "film": {"formula": "ScPt", "space_group": "Pm-3m", "lattice_lengths_A": [3.282, 3.282, 3.282], "face": "(110)", "cells_in_the_ending": 1, "outer_planes_before_relaxing": "ScPt, ScPt at 2.3 Å", "on_the_relaxed_bare_face": "each element's outermost atom lies at a depth of 0.0 Å for Sc and 0.3 Å for Pt", "note": "The lattice lengths are the unstrained crystal's, and the bare levels the strained film's.", "bare_work_function_eV": 3.73}, "fit": "2 cells of ScPt(110) on 1 of InGaSb₂(100), with [1-10] along [010], in 28.4 Å² and 40 atoms; the film is strained by −2.7% and −4.2% in the plane and +3.6% along its normal", "values": {"electron_barrier_eV": 0.17, "hole_barrier_eV": -0.06, "work_of_separation_J_per_m2": 1.62, "shortest_distance_across_A": 2.72, "interface_dipole_eV": -0.77}, "standard_errors": {"electron_barrier_eV": 0.2, "hole_barrier_eV": 0.2, "interface_dipole_eV": 0.2}, "definitions": {"electron_barrier_eV": "The substrate's conduction edge less the Fermi level.", "hole_barrier_eV": "The Fermi level less the substrate's valence edge.", "work_of_separation_J_per_m2": "The energy to part the interface into two relaxed slabs, with the film still strained.", "shortest_distance_across_A": "The shortest distance between an atom of the substrate and one of the film.", "interface_dipole_eV": "How far joining raises the film's levels against the substrate's, from where a common vacuum level puts them.", "standard_errors": "Rough allowances for tied endings, a field in a slab, charge in r²SCAN's bands or a semimetal's gap on the k-mesh. They aren't statistical, and leave out the method's own error."}, "search": ["the learned potential PET-MAD, with D3's dispersion, relaxed 32 placings of 2 pairs of endings, and has a work of separation of 1.71 J/m² for this one", "InGaSb₂ ends, before relaxing and in one cell of its face, in InSb, GaSb at 2.2 Å", "ScPt ends, before relaxing and in one cell of its face, in ScPt, ScPt at 2.3 Å", "InGaSb₂'s indices are on its ordered cell's axes, and its (100) is the (110) face of its parent zincblende"], "other_endings": ["in the same DFT with InGaSb₂ ending in GaSb, InSb at 2.2 Å, which ranks 0.11 J/m² behind: electron barrier 0.21 eV, hole barrier −0.10 eV, dipole −0.95 eV and work of separation 1.51 J/m², with a bare ionisation energy of 4.59 eV for InGaSb₂ and Pt–Ga nearest across (its joined cell's furthest atom, of Pt, moved 0.37 Å; less sure, for charge in r²SCAN's own bands and a negative barrier)"], "bonding": "shortest distance across 2.72 Å (Pt–In, the film's atom first); contacts within 1.17 times their covalent radii and 0.7 Å of both atoms' shortest: Pt–In 3.5 per nm² at 2.72 Å, Sc–Sb 7.0 per nm² at 2.87–3.15 Å, Sc–In 7.0 per nm² at 3.27 Å", "structure": {"cell_A": [[4.445, 0.0, 0.0], [0.0, 6.388, 0.0], [0.0, 0.0, 46.08]], "symbols": "Ga Sb In Sb Ga Sb In Sb Ga Sb In Sb Ga Sb In Sb Ga Sb In Sb Sc Pt Sc Pt Sc Pt Sc Pt Sc Pt Sc Pt Sc Pt Sc Pt Sc Pt Sc Pt", "substrate_atoms": 20, "positions_from_the_learned_potential_A": [[2.22, 2.76, 7.65], [4.44, 1.56, 6.79], [0.0, 0.08, 9.23], [2.22, 4.74, 9.39], [2.22, 3.19, 11.55], [0.0, 1.71, 11.55], [0.0, 0.0, 13.78], [2.22, 4.68, 13.78], [2.22, 3.19, 16.0], [0.0, 1.71, 16.0], [0.0, 0.0, 18.22], [2.22, 4.68, 18.22], [2.22, 3.19, 20.44], [0.0, 1.71, 20.44], [4.44, 0.03, 22.7], [2.21, 4.72, 22.62], [2.21, 3.19, 24.77], [4.43, 1.72, 24.95], [4.42, 0.13, 27.31], [2.2, 4.61, 27.0], [2.18, 2.67, 39.29], [4.4, 4.26, 38.95], [4.41, 2.67, 36.79], [2.18, 4.27, 36.87], [2.19, 2.67, 34.44], [4.41, 4.26, 34.44], [4.41, 2.66, 32.12], [2.18, 4.26, 32.03], [2.18, 2.66, 29.42], [4.4, 4.22, 30.04], [2.18, 5.86, 39.29], [4.4, 1.07, 38.95], [4.41, 5.86, 36.79], [2.18, 1.07, 36.87], [2.19, 5.86, 34.44], [4.41, 1.07, 34.44], [4.41, 5.88, 32.12], [2.18, 1.09, 31.91], [2.18, 5.83, 29.57], [4.4, 1.08, 29.87]], "relaxed_positions_A": [[2.22, 2.76, 7.65], [4.44, 1.56, 6.79], [0.0, 0.08, 9.23], [2.22, 4.74, 9.39], [2.22, 3.19, 11.55], [0.0, 1.71, 11.55], [0.0, 0.0, 13.78], [2.22, 4.68, 13.78], [2.22, 3.19, 16.0], [0.0, 1.71, 16.0], [0.0, 0.0, 18.22], [2.22, 4.68, 18.22], [2.22, 3.19, 20.44], [0.0, 1.71, 20.44], [4.43, 0.03, 22.7], [2.21, 4.72, 22.62], [2.2, 3.18, 24.77], [4.42, 1.71, 24.96], [4.41, 0.13, 27.31], [2.19, 4.63, 26.99], [2.18, 2.67, 39.38], [4.4, 4.27, 39.05], [4.4, 2.67, 36.88], [2.18, 4.27, 36.96], [2.18, 2.67, 34.54], [4.41, 4.27, 34.54], [4.41, 2.65, 32.18], [2.19, 4.28, 32.19], [2.19, 2.67, 29.45], [4.41, 4.22, 30.1], [2.18, 5.87, 39.38], [4.4, 1.07, 39.05], [4.4, 5.86, 36.88], [2.18, 1.07, 36.96], [2.18, 5.86, 34.54], [4.41, 1.07, 34.54], [4.41, 5.9, 32.18], [2.19, 1.09, 31.83], [2.19, 5.81, 29.6], [4.41, 1.07, 29.87]], "largest_force_eV_per_A": 0.02}, "notes_on_the_results": {"warnings": ["r²SCAN inverts InGaSb₂'s bands, at least with spin–orbit coupling, so its shifts are those of its p and s levels at Γ, which were told apart once beforehand. Its edges are less sure for that.", "The Fermi level has reached r²SCAN's own conduction band, whose carriers hold it back, so the barriers are less sure. The edges are read just behind the relaxed atoms.", "A negative barrier's size isn't reliable, since the edges were corrected after the charge had settled, and the k-mesh misses the band's extremum. It means that there is little or no barrier, and that the other is about the gap."]}, "run_times": ["structure search with the learned potential PET-MAD and D3 (40 atoms): 131 s on 16 vCPUs (AMD EPYC).", "r²SCAN+rVV10 potentials and edges of a bulk crystal in our DFT code (4 atoms): 4 s on 16 vCPUs (AMD EPYC).", "HSE06 band edges of a bulk crystal in our DFT code (4 atoms): 6 s on 16 vCPUs (AMD EPYC).", "r²SCAN+rVV10 relaxation of a slab in our DFT code, 5 runs (20 to 40 atoms): 23 to 101 s each on 16 vCPUs (AMD EPYC, Intel Xeon).", "r²SCAN+rVV10 single point of a slab in our DFT code, 5 runs (20 to 40 atoms): 33 to 145 s each on 16 vCPUs (AMD EPYC, Intel Xeon)."]}